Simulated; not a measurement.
{"formula": "La2V3Si4", "space_group": "P2_1/c", "property": "orbital make-up of the electronic states", "method": {"name": "r²SCAN, with Löwdin's projections of the states", "program": "our DFT code", "known_error": "In our tests on 61 crystals, our DFT code and VASP agreed within 0.05 eV on a centre and 1 point on a share nine times in ten, but another choice of orbitals often changes a share by 10 to 60% of itself, and typically moves a centre by 0.1 eV, or by 0.3 for an early metal's d and 0.7 for a metal's p."}, "notes": ["Our DFT code projects the states on free atoms' orbitals, made orthogonal by Löwdin's method, and our own script averages over energy, so counts and shares are approximate.", "A shell's centre is the mean energy of the middle 80% of its filled states, over all its element's atoms, and its marks are the means around their 10% and 90% points. Its count includes its share of the bonds, so a formally empty shell has one too.", "Energies are from the Fermi level, and states are counted down to −12 eV, or −17 for La 5d, V 3d and Si 3p. A shell may have gaps between its marks, so its centre is a mean and needn't be a level. Weight in a distant band can pull a mark far out, and the centre too.", "Densities of states are of both spins, and are converged to about 5%, except beside narrow peaks and in dips. Those at the Fermi level are averaged over about 0.1 eV, so beside a steep edge they take in its tail.", "The rest of the states lies in shells that aren't named, such as most elements' outer s, or in no orbital, as between the atoms. Most metals' empty p shells aren't projected on, so their neighbours' counts and shares take in part of that weight.", "The d shell of La is wide enough to take in part of the neighbours' states, so its weight in the filled states and at the Fermi level can be too high.", "The f shell of La is empty in the free atom, so its count is mixed in from other states, and its weight in the filled states and at the Fermi level depends much on the projection.", "The remaining notes are on the crystal's structure and ground state.", "r²SCAN can give a metal moments that are too large, or that the real one lacks, and can choose the wrong order.", "r²SCAN's large moments on V made several metals' volumes over 5% too large in our tests."], "values": {"filled_shells": {"La 5d": {"electrons_per_atom": 2.5, "centre_eV": -2.73, "lower_mark_eV": -7.7, "upper_mark_eV": -0.6}, "La 4f": {"electrons_per_atom": 0.2, "centre_eV": -1.69, "lower_mark_eV": -5.0, "upper_mark_eV": -0.3}, "V 3d": {"electrons_per_atom": 3.9, "centre_eV": -1.51, "lower_mark_eV": -3.8, "upper_mark_eV": -0.4}, "Si 3p": {"electrons_per_atom": 3.0, "centre_eV": -2.73, "lower_mark_eV": -6.4, "upper_mark_eV": -1.1}}, "states_at_the_fermi_level_per_eV_per_atom": 0.41, "mean_states_per_eV_per_atom_in_ranges_from_the_fermi_level": {"−1.5 to 0 eV": 0.82, "−0.3 to 0 eV": 0.58, "0 to 0.3 eV": 0.37, "0 to 1.5 eV": 0.72}, "shares_at_the_fermi_level_percent": {"V 3d": 60, "La 5d": 17, "Si 3p": 13, "La 4f": 3, "the rest": 6}, "states_at_the_fermi_level_per_eV_per_atom_of_its_element": {"La 5d": 0.32, "La 4f": 0.065, "V 3d": 0.74, "Si 3p": 0.12}}, "structure": {"cell": {"a": 7.13, "b": 7.072, "c": 6.947, "beta": 109.05}, "sites": [["La", "4e", 0.3184, 0.1615, 0.4405], ["V", "2a", 0, 0, 0], ["V", "4e", 0.2314, 0.6654, 0.2452], ["Si", "4e", -0.0043, 0.132, 0.6285], ["Si", "4e", 0.3966, 0.5544, 0.6117]], "relaxed_in": "r²SCAN", "starting_structure": "a guess, made by putting other elements into a known structure and scaling its cell"}, "ground_state": {"method": "r²SCAN", "program": "our DFT code", "energy_above_hull_meV_per_atom": 197, "magnetic_order": "antiferromagnetic"}, "notes_on_the_results": {"notes": ["Within 1.5 eV of the Fermi level the density of states, per eV and atom and averaged over about 0.1 eV, is highest (1.14) at −0.95 eV. Within 1.5 eV of the Fermi level it is lowest (0.33) at +0.10 eV."]}, "run_times": {"this_property": ["Our DFT code, r²SCAN single point with density of states (36 atoms, 75 k-points, 500-point k-mesh for the density of states, spin-polarised): 4.4 min on 16 vCPUs (AMD EPYC)."]}}